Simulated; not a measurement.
{"subject": "Diffusion of Sn along the Σ9 (221)[1-10] symmetric tilt boundary of Rh (fcc)", "series": ["Solutes and the host's own atoms diffusing along the Σ9 (221)[1-10] symmetric tilt boundary of Rh (fcc), in which the moving element changes", "Diffusion of Sn along grain boundaries of Rh (fcc), in which the boundary changes", "Diffusion of Sn along the Σ9 (221)[1-10] symmetric tilt boundary of metals, in which the host changes"], "method": "Plane-wave PAW r²SCAN, at a cutoff of 450 eV, with no spin–orbit coupling, zero-point energy, tunnelling or entropy. The periodic cell has 152 sites and one defect, 9.7 Å from its images. Its size is fixed, as are the atoms at its second boundary, 12.3 Å away. The perfect crystal's cell has 108 sites, and meshes that are about as dense. A learned potential proposed the defect's forms and the hops between them, some of several atoms at once, within about 4.5 Å of the boundary. An optimiser of ours then relaxed on r²SCAN's forces the forms that might be lowest, and the forms and saddles of the lowest routes, aiming at 0.03 eV/Å, on 4 k-points and with a Gaussian smearing of 0.25 eV. Those runs had no spin. It passed by those of the host's hops that the potential, corrected by the case's DFT results, put about 0.3 eV or more under their route's top. Hops in which atoms pass from site to site in a ring round the cell were left out. Each relaxed hop was traced from end to end, in steps that move no atom by more than about 1 Å, so a short one may have no points but its ends and its top. No frequencies were calculated. Each energy is a single point on 28 k-points, with a search for lower electronic states, extrapolated from a smearing of 0.15 eV. There the program solves a few k-points and interpolates to the rest, and the search's trials take a coarser mesh. The other methods are such single points on r²SCAN's deciding structures, on 28 k-points, scaled to their own volume of Rh: PBEsol (360 eV, lengths × 0.9943) and RPBE (360 eV, lengths × 1.0142). Lengths, charges and moments are r²SCAN's. A route is a chain of hops that carries Sn on without end, at least partly along the named direction, and its migration barrier is its highest point over that defect's lowest form. A guest and its vacancy or extra atom travel together, within about half the cell's width, so routes on which they part are left out. Each activation energy counts from the lowest state in its own cell, so where the boundary binds the mover it can have a higher one than the crystal and still carry more. An activation energy adds the cost of forming that defect from the lowest state of Sn in the same cell, with the host's atoms taken from or given to the perfect crystal.", "known_errors": "In random cases without a gap, a second search, twice as hard and on another potential, changed the easiest direction's value by 0.03 eV on average (2% of the mean value), and by over 0.1 eV in 4 of 32, and the other direction's by 0.02 eV on average (1% of the mean value), and by over 0.1 eV in 3 of 32. In tests, mostly of metals' grain boundaries, a new search in a cell of about twice the area changed the easiest direction's value by 0.15 eV on average (8% of the mean value), and by over 0.1 eV in 7 of 12, and the other direction's by 0.13 eV on average (6% of the mean value), and by over 0.1 eV in 3 of 11. One ordered boundary or interface at 0 K isn't a real one, which is more disordered and has many routes.", "lab_check": "This sort missed its lab check, of activation energies in metals. Differences between guests in one metal were off by 0.41 eV, or 148% of their measured size. Differences between metals' self-diffusion were off by 0.50 eV, or 54% of their measured size. Most guests' measurements are of the triple product, which includes segregation, and were compared with the route's top over the guest in the perfect crystal. The median of three of our higher-energy boundaries stood for a polycrystal. Each was taken in its easiest direction, though a real polycrystal needs the harder ones too.", "clean_boundary": {"method": "r²SCAN", "crystal": "fcc", "sigma": 9, "disorientation_deg": 38.94, "energy_J_m2": 1.179, "excess_volume_A": 0.27, "work_of_separation_J_m2": 3.84, "roomiest_hole_radius_A": 2.08, "roomiest_hole_radius_in_the_bulk_A": 1.9, "repeat_in_coincidence_cells": 1, "found_by": "A search of 1,850 trials on interatomic potentials, ranked by the learned PET-MAD, varied the grains' slide, the boundary's number of atoms and its repeat, at the crystal's composition. r²SCAN relaxed the lowest candidates, and this is the lowest of those that ended soundly, or the simplest that ties with it."}, "in_the_perfect_crystal": [{"defect": "Sn on a site", "searched": {"PET-MAD": {"starts": 5, "forms": 1}, "r²SCAN": {"forms": 1}}, "forms": [{"form": "A", "Sn": {"neighbours_A": {"Rh": [2.73, 2.73, 2.73, 2.73, 2.73, 2.73, 2.73, 2.73, 2.73, 2.73, 2.73, 2.73]}, "next_atom_beyond_those_A": 3.8, "Voronoi_volume_A3": 14.4, "from_the_nearest_Rh_site_A": 0.0, "Bader_charge_e": 0.91}, "over_the_lowest_form_eV": {"r²SCAN": 0.0}}], "lowest_form_over_the_lowest_state_of_Sn_here_eV": {"r²SCAN": 0.0, "PBEsol": 0.0, "RPBE": 0.0}}, {"defect": "Sn in place of Rh, with one Rh vacancy", "searched": {"PET-MAD": {"starts": 20, "forms": 4, "paths": 9}, "r²SCAN": {"forms": 2, "paths": 2, "further_tops_looked_at": 1}}, "forms": [{"form": "A", "Sn": {"neighbours_A": {"Rh": [2.67, 2.67, 2.67, 2.67, 2.73, 2.73, 2.79, 2.79, 2.79, 2.79, 2.84]}, "next_atom_beyond_those_A": 3.66, "Voronoi_volume_A3": 15.8, "from_the_nearest_Rh_site_A": 0.15, "Bader_charge_e": 0.87}, "emptiest_Rh_site_before_it_was_emptied": {"neighbours_A": {"Rh": [2.69, 2.69, 2.69, 2.69, 2.69, 2.69, 2.69, 2.69, 2.69, 2.69, 2.69, 2.69]}, "next_atom_beyond_those_A": 3.8, "Voronoi_volume_A3": 13.7}, "nearest_atom_to_that_site_now_A": 2.54, "Sn_to_that_A": 2.54, "over_the_lowest_form_eV": {"r²SCAN": 0.0}}, {"form": "B", "Sn": {"neighbours_A": {"Rh": [2.72, 2.72, 2.72, 2.73, 2.73, 2.73, 2.74, 2.74, 2.74, 2.74, 2.75, 2.75]}, "next_atom_beyond_those_A": 3.79, "Voronoi_volume_A3": 14.5, "from_the_nearest_Rh_site_A": 0.01, "Bader_charge_e": 0.89}, "emptiest_Rh_site_before_it_was_emptied": {"neighbours_A": {"Rh": [2.69, 2.69, 2.69, 2.69, 2.69, 2.69, 2.69, 2.69, 2.69, 2.69, 2.69, 2.69]}, "next_atom_beyond_those_A": 3.8, "Voronoi_volume_A3": 13.7}, "nearest_atom_to_that_site_now_A": 2.61, "Sn_to_that_A": 4.64, "over_the_lowest_form_eV": {"r²SCAN": 0.31}}], "lowest_form_over_the_lowest_state_of_Sn_here_eV": {"r²SCAN": 1.5, "PBEsol": 1.69, "RPBE": 1.39}, "main_hops": [{"hop": 1, "between_forms": ["A", "A"], "atoms_that_move_A": [["Sn", 2.4]], "Sn_at_the_top": {"neighbours_A": {"Rh": [2.49, 2.49, 2.49, 2.49]}, "next_atom_beyond_those_A": 2.97, "Voronoi_volume_A3": 17.8, "Bader_charge_e": 0.93}, "top_over_its_two_ends_eV": {"r²SCAN": [0.87, 0.87]}, "top_over_the_lowest_form_eV": {"r²SCAN": 0.87}}, {"hop": 2, "between_forms": ["A", "B"], "atoms_that_move_A": [["Rh", 2.58]], "Rh_at_the_top": {"neighbours_A": {"Rh": [2.45, 2.46, 2.47, 2.48, 2.87, 2.9, 2.93, 2.94]}, "next_atom_beyond_those_A": 3.42, "Voronoi_volume_A3": 17.2, "Bader_charge_e": 0.07}, "top_over_its_two_ends_eV": {"r²SCAN": [1.92, 1.62]}, "top_over_the_lowest_form_eV": {"r²SCAN": 1.92}}], "lowest_route_in_any_direction": {"hops_in_a_repeat": 7, "repeat_A": 2.69, "highest_hop": 2, "migration_barrier_eV": {"r²SCAN": 1.92, "PBEsol": 2.06, "RPBE": 1.77}}}, {"defect": "Sn as an interstitial, or on a site beside an interstitial Rh atom", "not_calculated": "The learned potential put this defect's forms, and any routes that it found, over 1 eV above another's."}], "at_the_boundary": [{"defect": "Sn on a site", "searched": {"PET-MAD": {"starts": 23, "forms": 7}, "r²SCAN": {"forms": 5}}, "forms": [{"form": "A", "Sn": {"height_A": 1.65, "neighbours_A": {"Rh": [2.67, 2.67, 2.68, 2.68, 2.73, 2.73, 2.78, 2.79, 2.79, 2.86, 2.86]}, "next_atom_beyond_those_A": 3.24, "Voronoi_volume_A3": 15.4, "from_the_nearest_Rh_site_A": 0.07, "Bader_charge_e": 0.84}, "over_the_lowest_form_eV": {"r²SCAN": 0.0}}, {"form": "B", "Sn": {"height_A": 0.97, "neighbours_A": {"Rh": [2.54, 2.63, 2.63, 2.73, 2.74, 2.78, 2.78, 2.83, 2.85, 2.85, 3.16]}, "next_atom_beyond_those_A": 3.64, "Voronoi_volume_A3": 15.9, "from_the_nearest_Rh_site_A": 0.14, "Bader_charge_e": 0.89}, "over_the_lowest_form_eV": {"r²SCAN": 0.03}}, {"form": "C", "Sn": {"height_A": 2.25, "neighbours_A": {"Rh": [2.66, 2.66, 2.67, 2.67, 2.75, 2.75, 2.76, 2.76, 2.78, 2.78, 2.83]}, "next_atom_beyond_those_A": 3.66, "Voronoi_volume_A3": 15.4, "from_the_nearest_Rh_site_A": 0.12, "Bader_charge_e": 0.87}, "over_the_lowest_form_eV": {"r²SCAN": 0.1}}], "lowest_form_over_the_lowest_state_of_Sn_here_eV": {"r²SCAN": 0.0, "PBEsol": 0.0, "RPBE": 0.0}}, {"defect": "Sn in place of Rh, with one Rh vacancy", "searched": {"PET-MAD": {"starts": 176, "forms": 147, "paths": 249}, "r²SCAN": {"forms": 11, "paths": 15, "further_tops_looked_at": 13}}, "forms": [{"form": "A", "Sn": {"height_A": 0.11, "neighbours_A": {"Rh": [2.76, 2.76, 2.79, 2.79, 2.87, 2.89, 2.89, 2.9, 2.91, 3.12, 3.12]}, "next_atom_beyond_those_A": 3.48, "Voronoi_volume_A3": 18.4, "from_the_nearest_Rh_site_A": 1.09, "Bader_charge_e": 0.83}, "emptiest_Rh_site_before_it_was_emptied": {"height_A": 0.55, "neighbours_A": {"Rh": [2.49, 2.6, 2.6, 2.62, 2.64, 2.64, 2.65, 2.65, 2.69, 2.69]}, "next_atom_beyond_those_A": 3.67, "Voronoi_volume_A3": 14.1}, "nearest_atom_to_that_site_now_A": 1.57, "Sn_to_that_A": 1.57, "over_the_lowest_form_eV": {"r²SCAN": 0.0}}, {"form": "B", "Sn": {"height_A": 1.02, "neighbours_A": {"Rh": [2.53, 2.58, 2.68, 2.68, 2.77, 2.79, 2.82, 2.88, 2.93]}, "next_atom_beyond_those_A": 3.23, "Voronoi_volume_A3": 17.4, "from_the_nearest_Rh_site_A": 0.2, "Bader_charge_e": 0.87}, "emptiest_Rh_site_before_it_was_emptied": {"height_A": 1.1, "neighbours_A": {"Rh": [2.49, 2.6, 2.6, 2.67, 2.67, 2.69, 2.69, 2.69, 2.76, 2.76]}, "next_atom_beyond_those_A": 3.26, "Voronoi_volume_A3": 14.9}, "nearest_atom_to_that_site_now_A": 2.4, "Sn_to_that_A": 2.51, "over_the_lowest_form_eV": {"r²SCAN": 0.69}}, {"form": "C", "Sn": {"height_A": 1.05, "neighbours_A": {"Rh": [2.53, 2.58, 2.67, 2.7, 2.73, 2.77, 2.81, 2.81, 2.86, 2.87]}, "next_atom_beyond_those_A": 3.27, "Voronoi_volume_A3": 15.8, "from_the_nearest_Rh_site_A": 0.11, "Bader_charge_e": 0.86}, "emptiest_Rh_site_before_it_was_emptied": {"height_A": 0.55, "neighbours_A": {"Rh": [2.49, 2.6, 2.6, 2.62, 2.64, 2.64, 2.65, 2.65, 2.69, 2.69]}, "next_atom_beyond_those_A": 3.67, "Voronoi_volume_A3": 14.1}, "nearest_atom_to_that_site_now_A": 1.71, "Sn_to_that_A": 3.58, "host_atoms_well_off_their_sites": 1, "over_the_lowest_form_eV": {"r²SCAN": 0.93}}, {"form": "D", "Sn": {"height_A": 0.86, "neighbours_A": {"Rh": [2.57, 2.63, 2.65, 2.75, 2.76, 2.8, 2.84, 2.85, 2.87, 2.89, 3.07]}, "next_atom_beyond_those_A": 3.49, "Voronoi_volume_A3": 16.2, "from_the_nearest_Rh_site_A": 0.25, "Bader_charge_e": 0.89}, "emptiest_Rh_site_before_it_was_emptied": {"height_A": 0.55, "neighbours_A": {"Rh": [2.49, 2.6, 2.6, 2.62, 2.64, 2.64, 2.65, 2.65, 2.69, 2.69]}, "next_atom_beyond_those_A": 3.67, "Voronoi_volume_A3": 14.1}, "nearest_atom_to_that_site_now_A": 1.59, "Sn_to_that_A": 4.57, "host_atoms_well_off_their_sites": 1, "over_the_lowest_form_eV": {"r²SCAN": 0.94}}, {"form": "E", "Sn": {"height_A": 0.53, "neighbours_A": {"Rh": [2.56, 2.66, 2.68, 2.69, 2.69, 2.69, 2.69, 2.69, 2.74, 2.75]}, "next_atom_beyond_those_A": 3.67, "Voronoi_volume_A3": 15.0, "from_the_nearest_Rh_site_A": 0.03, "Bader_charge_e": 0.8}, "emptiest_Rh_site_before_it_was_emptied": {"height_A": 1.1, "neighbours_A": {"Rh": [2.49, 2.6, 2.6, 2.67, 2.67, 2.69, 2.69, 2.69, 2.76, 2.76]}, "next_atom_beyond_those_A": 3.26, "Voronoi_volume_A3": 14.9}, "nearest_atom_to_that_site_now_A": 2.39, "Sn_to_that_A": 3.64, "over_the_lowest_form_eV": {"r²SCAN": 1.03}}, {"form": "F", "Sn": {"height_A": 0.51, "neighbours_A": {"Rh": [2.6, 2.64, 2.66, 2.67, 2.69, 2.69, 2.7, 2.71, 2.77, 2.79]}, "next_atom_beyond_those_A": 3.61, "Voronoi_volume_A3": 15.1, "from_the_nearest_Rh_site_A": 0.04, "Bader_charge_e": 0.82}, "emptiest_Rh_site_before_it_was_emptied": {"height_A": 0.55, "neighbours_A": {"Rh": [2.49, 2.6, 2.6, 2.62, 2.64, 2.64, 2.65, 2.65, 2.69, 2.69]}, "next_atom_beyond_those_A": 3.67, "Voronoi_volume_A3": 14.1}, "nearest_atom_to_that_site_now_A": 1.66, "Sn_to_that_A": 4.37, "host_atoms_well_off_their_sites": 1, "over_the_lowest_form_eV": {"r²SCAN": 1.05}}], "lowest_form_over_the_lowest_state_of_Sn_here_eV": {"r²SCAN": 0.5, "PBEsol": 0.49, "RPBE": 0.42}, "main_hops": [{"hop": 1, "between_forms": ["B", "B"], "atoms_that_move_A": [["Sn", 2.34]], "Sn_at_the_top": {"height_A": 0.85, "neighbours_A": {"Rh": [2.49, 2.6, 2.61, 2.62, 2.62]}, "next_atom_beyond_those_A": 3.15, "Voronoi_volume_A3": 18.7, "Bader_charge_e": 0.89}, "top_over_its_two_ends_eV": {"r²SCAN": [0.29, 0.29]}, "top_over_the_lowest_form_eV": {"r²SCAN": 0.98}}, {"hop": 2, "between_forms": ["A", "F"], "atoms_that_move_A": [["Rh", 2.29], ["Sn", 1.54], ["Rh", 0.99]], "Sn_at_the_top": {"height_A": 0.43, "neighbours_A": {"Rh": [2.6, 2.62, 2.66, 2.68, 2.69, 2.74, 2.76, 2.76, 2.76, 2.81]}, "next_atom_beyond_those_A": 3.43, "Voronoi_volume_A3": 15.2, "Bader_charge_e": 0.81}, "top_over_its_two_ends_eV": {"r²SCAN": [1.3, 0.26]}, "top_over_the_lowest_form_eV": {"r²SCAN": 1.3}}, {"hop": 3, "between_forms": ["D", "C"], "atoms_that_move_A": [["Rh", 2.43], ["Rh", 1.61], ["Rh", 0.95]], "Rh_at_the_top": {"height_A": 0.35, "neighbours_A": {"Rh": [2.38, 2.49, 2.51, 2.63, 2.64, 2.64]}, "next_atom_beyond_those_A": 2.99, "Voronoi_volume_A3": 16.2, "Bader_charge_e": 0.02}, "top_over_its_two_ends_eV": {"r²SCAN": [0.6, 0.6]}, "top_over_the_lowest_form_eV": {"r²SCAN": 1.54}}, {"hop": 4, "between_forms": ["F", "E"], "atoms_that_move_A": [["Rh", 2.43], ["Rh", 0.99]], "Rh_at_the_top": {"height_A": 0.37, "neighbours_A": {"Rh": [2.41, 2.49, 2.54, 2.62, 2.64, 2.65]}, "next_atom_beyond_those_A": 3.09, "Voronoi_volume_A3": 16.7, "Bader_charge_e": 0.02}, "top_over_its_two_ends_eV": {"r²SCAN": [0.79, 0.8]}, "top_over_the_lowest_form_eV": {"r²SCAN": 1.84}}], "lowest_route_along_[1-10]": {"hops_in_a_repeat": 9, "repeat_A": {"[1-10]": 2.69, "[11-4]": 0.0}, "highest_hop": 3, "migration_barrier_eV": {"r²SCAN": 1.54, "PBEsol": 1.69, "RPBE": 1.41}}, "lowest_route_along_[11-4]": {"hops_in_a_repeat": 22, "repeat_A": {"[1-10]": 2.69, "[11-4]": 8.06}, "highest_hop": 4, "migration_barrier_eV": {"r²SCAN": 1.84, "PBEsol": 2.03, "RPBE": 1.7}}}, {"defect": "Sn as an interstitial, or on a site beside an interstitial Rh atom", "searched": {"PET-MAD": {"starts": 152, "forms": 30, "paths": 423}, "r²SCAN": {"forms": 16, "paths": 11, "further_tops_looked_at": 3}}, "forms": [{"form": "A", "Sn": {"height_A": 1.64, "neighbours_A": {"Rh": [2.7, 2.7, 2.7, 2.71, 2.71, 2.71, 2.81, 2.81, 2.81, 2.87, 2.87, 3.25, 3.27]}, "next_atom_beyond_those_A": 3.86, "Voronoi_volume_A3": 15.6, "from_the_nearest_Rh_site_A": 0.1, "Bader_charge_e": 0.84}, "Rh_atom_farthest_off_a_site": {"height_A": 0.36, "neighbours_A": {"Rh": [2.36, 2.36, 2.4, 2.44, 2.52, 2.52, 2.56, 2.56]}, "next_atom_beyond_those_A": 3.37, "Voronoi_volume_A3": 12.8, "from_the_nearest_Rh_site_A": 2.0}, "Sn_to_that_A": 5.71, "host_atoms_well_off_their_sites": 1, "over_the_lowest_form_eV": {"r²SCAN": 0.0}}, {"form": "B", "Sn": {"height_A": 1.59, "neighbours_A": {"Rh": [2.62, 2.63, 2.66, 2.68, 2.68, 2.7, 2.76, 2.83, 2.88, 2.97, 2.98, 3.15]}, "next_atom_beyond_those_A": 3.52, "Voronoi_volume_A3": 15.6, "from_the_nearest_Rh_site_A": 0.23, "Bader_charge_e": 0.87}, "Rh_atom_farthest_off_a_site": {"height_A": 0.33, "neighbours_A": {"Rh": [2.36, 2.36, 2.41, 2.44, 2.52, 2.53, 2.55, 2.57]}, "next_atom_beyond_those_A": 3.36, "Voronoi_volume_A3": 12.9, "from_the_nearest_Rh_site_A": 1.99}, "Sn_to_that_A": 4.37, "host_atoms_well_off_their_sites": 1, "over_the_lowest_form_eV": {"r²SCAN": 0.04}}, {"form": "C", "Sn": {"height_A": 0.94, "neighbours_A": {"Rh": [2.56, 2.62, 2.65, 2.72, 2.74, 2.75, 2.82, 2.83, 2.85, 2.91, 3.1]}, "next_atom_beyond_those_A": 3.41, "Voronoi_volume_A3": 16.0, "from_the_nearest_Rh_site_A": 0.17, "Bader_charge_e": 0.88}, "Rh_atom_farthest_off_a_site": {"height_A": 0.33, "neighbours_A": {"Rh": [2.36, 2.37, 2.42, 2.43, 2.51, 2.54, 2.55, 2.56]}, "next_atom_beyond_those_A": 3.23, "Voronoi_volume_A3": 12.9, "from_the_nearest_Rh_site_A": 1.94}, "Sn_to_that_A": 4.61, "host_atoms_well_off_their_sites": 1, "over_the_lowest_form_eV": {"r²SCAN": 0.11}}, {"form": "D", "Sn": {"height_A": 1.83, "neighbours_A": {"Rh": [2.56, 2.62, 2.67, 2.7, 2.71, 2.72, 2.72, 2.75, 2.82, 2.87, 2.93, 2.94]}, "next_atom_beyond_those_A": 3.69, "Voronoi_volume_A3": 14.7, "from_the_nearest_Rh_site_A": 0.22, "Bader_charge_e": 0.84}, "Rh_atom_farthest_off_a_site": {"height_A": 0.36, "neighbours_A": {"Rh": [2.37, 2.37, 2.41, 2.45, 2.53, 2.54, 2.58], "Sn": [2.56]}, "next_atom_beyond_those_A": 3.37, "Voronoi_volume_A3": 13.0, "from_the_nearest_Rh_site_A": 2.0}, "Sn_to_that_A": 2.56, "host_atoms_well_off_their_sites": 1, "over_the_lowest_form_eV": {"r²SCAN": 0.47}}, {"form": "E", "Sn": {"height_A": 0.37, "neighbours_A": {"Rh": [2.44, 2.44, 2.45, 2.5, 2.54, 2.54, 2.66, 2.67]}, "next_atom_beyond_those_A": 3.33, "Voronoi_volume_A3": 13.8, "from_the_nearest_Rh_site_A": 2.02, "Bader_charge_e": 0.93}, "over_the_lowest_form_eV": {"r²SCAN": 0.51}}, {"form": "F", "Sn": {"height_A": 1.37, "neighbours_A": {"Rh": [2.52, 2.55, 2.6, 2.6, 2.71, 2.72, 2.73, 2.84, 2.86]}, "next_atom_beyond_those_A": 3.25, "Voronoi_volume_A3": 15.5, "from_the_nearest_Rh_site_A": 1.42, "Bader_charge_e": 0.9}, "host_atoms_well_off_their_sites": 2, "over_the_lowest_form_eV": {"r²SCAN": 0.95}}], "lowest_form_over_the_lowest_state_of_Sn_here_eV": {"r²SCAN": 1.87, "PBEsol": 2.04, "RPBE": 1.72}, "main_hops": [{"hop": 1, "between_forms": ["E", "C"], "atoms_that_move_A": [["Rh", 2.32], ["Rh", 2.24], ["Sn", 1.91]], "Sn_at_the_top": {"height_A": 0.01, "neighbours_A": {"Rh": [2.49, 2.52, 2.53, 2.53, 2.54, 2.68, 2.85, 2.95, 2.99]}, "next_atom_beyond_those_A": 3.22, "Voronoi_volume_A3": 15.0, "Bader_charge_e": 0.92}, "top_over_its_two_ends_eV": {"r²SCAN": [0.44, 0.84]}, "top_over_the_lowest_form_eV": {"r²SCAN": 0.95}}, {"hop": 2, "between_forms": ["F", "D"], "atoms_that_move_A": [["Rh", 1.82], ["Sn", 1.82], ["Rh", 1.39], ["Rh", 1.33]], "Sn_at_the_top": {"height_A": 1.69, "neighbours_A": {"Rh": [2.48, 2.51, 2.52, 2.58, 2.61, 2.71, 2.73, 2.84, 2.91, 3.08]}, "next_atom_beyond_those_A": 3.32, "Voronoi_volume_A3": 14.7, "Bader_charge_e": 0.89}, "top_over_its_two_ends_eV": {"r²SCAN": [0.53, 1.01]}, "top_over_the_lowest_form_eV": {"r²SCAN": 1.48}}], "lowest_route_along_[1-10]": {"hops_in_a_repeat": 3, "repeat_A": {"[1-10]": 2.69, "[11-4]": 0.0}, "highest_hop": 1, "migration_barrier_eV": {"r²SCAN": 0.95, "PBEsol": 1.0, "RPBE": 0.86}}, "lowest_route_along_[11-4]": {"hops_in_a_repeat": 16, "repeat_A": {"[1-10]": 2.69, "[11-4]": 8.06}, "highest_hop": 2, "migration_barrier_eV": {"r²SCAN": 1.48, "PBEsol": 1.51, "RPBE": 1.32}}}], "result": {"in the perfect crystal": {"carried_in_r²SCAN_by": "Sn in place of Rh, with one Rh vacancy", "activation_energy_eV": {"r²SCAN": 3.42, "PBEsol": 3.75, "RPBE": 3.16}}, "along [1-10]": {"carried_in_r²SCAN_by": "Sn in place of Rh, with one Rh vacancy", "activation_energy_eV": {"r²SCAN": 2.04, "PBEsol": 2.18, "RPBE": 1.84}}, "along [11-4]": {"carried_in_r²SCAN_by": "Sn in place of Rh, with one Rh vacancy", "activation_energy_eV": {"r²SCAN": 2.34, "PBEsol": 2.52, "RPBE": 2.13}}, "segregation_energy_eV_negative_if_bound": {"r²SCAN": -0.25, "PBEsol": -0.29, "RPBE": -0.24}, "easiest_top_over_the_lowest_state_in_the_perfect_crystal_eV": {"r²SCAN": 1.79, "PBEsol": 1.89, "RPBE": 1.59}, "easiest_direction_less_the_perfect_crystal_eV": {"r²SCAN": -1.38, "PBEsol": -1.57, "RPBE": -1.33}, "agreement": "The methods agree on the sign. In r²SCAN, PBEsol and RPBE the activation energy is lower along the boundary. They span 0.24 eV, or 15% of the largest.", "with_the_segregation_energy_counted": {"about": "That difference plus the segregation energy is the change in the activation energy of the flux of Sn, while it's dilute and in equilibrium with the perfect crystal. A strongly bound one soon fills its sites, and then gains less.", "easiest_direction_less_the_perfect_crystal_eV": {"r²SCAN": -1.63, "PBEsol": -1.86, "RPBE": -1.57}, "agreement": "The methods agree on the sign. In r²SCAN, PBEsol and RPBE that flux has a lower activation energy along the boundary. They span 0.29 eV, or 16% of the largest."}, "log10_rates": {"about": "The common logarithm of (kT/h) exp(−E/kT), per second, with that activation energy as E. The prefactor is assumed, and entropies and correlation are left out, so it may be off by a few powers of ten.", "at_100_C": {"easiest direction": {"r²SCAN": -14.7, "PBEsol": -16.6, "RPBE": -12.0, "spread": 4.6}, "perfect crystal": {"r²SCAN": -33.3, "PBEsol": -37.8, "RPBE": -29.8, "spread": 8.0}}, "at_400_C": {"easiest direction": {"r²SCAN": -2.1, "PBEsol": -3.2, "RPBE": -0.6, "spread": 2.6}, "perfect crystal": {"r²SCAN": -12.5, "PBEsol": -14.9, "RPBE": -10.5, "spread": 4.4}}}}, "structures": {"of": "Sn in place of Rh, with one Rh vacancy, at the boundary, relaxed in r²SCAN", "cell_A": [[5.3749, 8.0623, 0.0], [-5.3749, 8.0623, 0.0], [0.0, 0.0, 24.6096]], "boundary_at_z_A": 12.3, "symbols": "Rh Rh Rh Rh Rh Rh Rh Rh Rh Rh Rh Rh Rh Rh Rh Rh Rh Rh Rh Rh Rh Rh Rh Rh Rh Rh Rh Rh Rh Rh Rh Rh Rh Rh Rh Rh Rh Rh Rh Rh Rh Rh Rh Rh Rh Rh Rh Rh Rh Rh Rh Rh Rh Rh Rh Rh Rh Rh Rh Rh Rh Rh Rh Rh Rh Rh Rh Rh Rh Rh Rh Rh Rh Rh Rh Rh Rh Rh Rh Rh Rh Rh Rh Rh Rh Rh Rh Rh Rh Rh Rh Rh Rh Rh Rh Rh Rh Rh Rh Rh Rh Rh Rh Rh Rh Rh Rh Rh Rh Rh Rh Rh Rh Rh Rh Rh Rh Rh Rh Rh Rh Rh Rh Rh Rh Rh Rh Rh Rh Rh Rh Rh Rh Rh Rh Rh Rh Rh Rh Rh Rh Rh Rh Rh Rh Rh Rh Rh Rh Rh Sn", "lowest_form_A": [[-2.02, 10.11, 0.55], [-0.67, 12.27, 1.1], [-2.02, 14.61, 1.68], [-0.67, 10.58, 22.92], [-2.02, 8.24, 23.51], [-0.67, 14.14, 24.06], [0.67, 2.05, 0.55], [2.02, 4.21, 1.1], [0.67, 6.54, 1.68], [2.02, 2.51, 22.92], [0.67, 0.18, 23.51], [2.02, 6.08, 24.06], [0.67, 10.11, 0.55], [2.02, 12.27, 1.1], [0.67, 14.61, 1.68], [2.02, 10.58, 22.92], [0.67, 8.24, 23.51], [2.02, 14.14, 24.06], [3.36, 10.11, 0.55], [4.7, 12.27, 1.1], [3.36, 14.61, 1.68], [4.7, 10.58, 22.92], [3.36, 8.24, 23.51], [4.7, 14.14, 24.06], [-0.67, 8.73, 2.37], [-2.02, 10.98, 3.02], [-0.67, 13.22, 3.63], [-2.02, 15.44, 4.25], [-0.67, 9.62, 4.92], [-2.02, 11.87, 5.54], [-0.67, 14.1, 6.17], [-2.02, 8.26, 6.8], [-0.67, 10.52, 7.42], [-2.02, 12.76, 8.08], [-0.67, 14.98, 8.75], [-2.02, 9.17, 9.3], [-0.67, 11.42, 9.96], [-2.01, 13.59, 10.71], [-2.02, 10.03, 11.76], [-1.99, 12.01, 13.32], [-0.68, 9.62, 13.98], [-2.03, 15.46, 14.64], [-0.67, 13.23, 15.25], [-2.01, 10.99, 15.88], [-0.67, 8.76, 16.54], [-2.01, 14.58, 17.19], [-0.67, 12.32, 17.79], [-2.02, 10.09, 18.44], [-0.67, 15.93, 19.08], [-2.02, 13.68, 19.7], [-0.67, 11.44, 20.34], [-2.02, 9.21, 20.99], [-0.67, 15.02, 21.59], [-2.02, 12.77, 22.24], [2.02, 0.67, 2.37], [0.67, 2.92, 3.01], [2.02, 5.16, 3.61], [0.67, 7.38, 4.25], [2.01, 1.56, 4.91], [0.67, 3.82, 5.52], [2.02, 6.04, 6.16], [0.66, 0.19, 6.8], [2.01, 2.45, 7.41], [0.67, 4.69, 8.07], [2.02, 6.91, 8.71], [0.66, 1.1, 9.29], [2.01, 3.34, 9.96], [0.68, 5.52, 10.63], [2.02, 7.86, 11.17], [0.63, 1.92, 11.76], [1.99, 6.04, 12.86], [0.67, 3.86, 13.37], [2.02, 1.57, 13.99], [0.67, 7.42, 14.67], [2.03, 5.16, 15.3], [0.68, 2.92, 15.92], [2.02, 0.69, 16.54], [0.67, 6.5, 17.19], [2.02, 4.25, 17.82], [0.67, 2.03, 18.45], [2.02, 7.87, 19.08], [0.67, 5.61, 19.7], [2.01, 3.37, 20.36], [0.67, 1.14, 20.99], [2.01, 6.96, 21.59], [0.67, 4.7, 22.24], [2.01, 8.73, 2.37], [0.67, 10.98, 3.02], [2.01, 13.22, 3.61], [0.67, 15.44, 4.25], [2.02, 9.62, 4.91], [0.68, 11.88, 5.54], [2.01, 14.1, 6.16], [0.68, 8.26, 6.8], [2.02, 10.52, 7.41], [0.67, 12.76, 8.08], [2.0, 14.97, 8.71], [0.68, 9.17, 9.3], [2.02, 11.41, 9.96], [0.66, 13.59, 10.71], [2.02, 15.93, 11.17], [0.68, 10.03, 11.76], [2.03, 14.1, 12.86], [0.64, 12.01, 13.32], [2.01, 9.63, 13.99], [0.68, 15.47, 14.64], [1.99, 13.23, 15.3], [0.66, 10.99, 15.89], [2.01, 8.76, 16.54], [0.67, 14.58, 17.19], [2.01, 12.32, 17.82], [0.67, 10.09, 18.44], [2.01, 15.93, 19.08], [0.67, 13.68, 19.7], [2.01, 11.43, 20.36], [0.67, 9.21, 20.99], [2.02, 15.02, 21.59], [0.67, 12.77, 22.24], [4.7, 8.73, 2.37], [3.36, 10.98, 3.02], [4.7, 13.22, 3.61], [3.36, 15.44, 4.25], [4.7, 9.62, 4.91], [3.36, 11.88, 5.52], [4.7, 14.1, 6.16], [3.36, 8.25, 6.8], [4.7, 10.51, 7.4], [3.36, 12.75, 8.07], [4.7, 14.98, 8.7], [3.38, 9.16, 9.29], [4.7, 11.4, 9.94], [3.35, 13.59, 10.63], [4.7, 15.95, 11.2], [3.4, 9.98, 11.75], [4.7, 14.09, 12.85], [3.35, 11.92, 13.37], [4.7, 9.64, 14.03], [3.36, 15.49, 14.67], [4.7, 13.21, 15.3], [3.35, 10.98, 15.92], [4.7, 8.75, 16.54], [3.36, 14.57, 17.19], [4.7, 12.31, 17.82], [3.36, 10.09, 18.45], [4.7, 15.93, 19.08], [3.36, 13.67, 19.7], [4.7, 11.43, 20.36], [3.36, 9.2, 20.99], [4.7, 15.02, 21.59], [3.36, 12.77, 22.24], [-0.67, 15.5, 12.2]], "top_of_the_easiest_route_A": [[-2.02, 10.11, 0.55], [-0.67, 12.27, 1.1], [-2.02, 14.61, 1.68], [-0.67, 10.58, 22.92], [-2.02, 8.24, 23.51], [-0.67, 14.14, 24.06], [0.67, 2.05, 0.55], [2.02, 4.21, 1.1], [0.67, 6.54, 1.68], [2.02, 2.51, 22.92], [0.67, 0.18, 23.51], [2.02, 6.08, 24.06], [0.67, 10.11, 0.55], [2.02, 12.27, 1.1], [0.67, 14.61, 1.68], [2.02, 10.58, 22.92], [0.67, 8.24, 23.51], [2.02, 14.14, 24.06], [3.36, 10.11, 0.55], [4.7, 12.27, 1.1], [3.36, 14.61, 1.68], [4.7, 10.58, 22.92], [3.36, 8.24, 23.51], [4.7, 14.14, 24.06], [-0.67, 8.74, 2.37], [-2.01, 11.0, 3.01], [-0.67, 13.25, 3.62], [-2.01, 15.48, 4.24], [-0.66, 9.66, 4.91], [-2.0, 11.91, 5.54], [-0.66, 14.15, 6.14], [-2.0, 8.33, 6.81], [-0.65, 10.58, 7.43], [-1.99, 12.83, 8.06], [-0.64, 15.08, 8.67], [-1.99, 9.25, 9.36], [-0.65, 11.5, 9.98], [-2.0, 13.73, 10.52], [-0.74, 13.82, 12.83], [-2.01, 10.23, 11.87], [-0.69, 9.55, 13.97], [-2.05, 15.35, 14.59], [-0.72, 13.14, 15.31], [-2.04, 10.91, 15.86], [-0.68, 8.68, 16.52], [-2.04, 14.5, 17.19], [-0.7, 12.25, 17.82], [-2.03, 10.03, 18.43], [-0.69, 15.88, 19.09], [-2.03, 13.63, 19.7], [-0.68, 11.39, 20.36], [-2.02, 9.18, 20.98], [-0.68, 15.0, 21.6], [-2.02, 12.75, 22.24], [2.02, 0.68, 2.37], [0.68, 2.94, 3.02], [2.02, 5.19, 3.62], [0.68, 7.42, 4.25], [2.03, 1.6, 4.9], [0.68, 3.86, 5.54], [2.03, 6.09, 6.16], [0.69, 0.26, 6.78], [2.04, 2.53, 7.42], [0.68, 4.76, 8.08], [2.04, 7.03, 8.69], [0.71, 1.19, 9.28], [2.03, 3.45, 9.99], [0.71, 5.7, 10.6], [1.94, 7.63, 12.12], [0.69, 2.06, 11.77], [2.24, 5.07, 12.65], [0.53, 3.7, 13.6], [1.99, 1.46, 13.97], [0.67, 7.34, 14.6], [2.0, 5.08, 15.28], [0.66, 2.82, 15.97], [1.99, 0.61, 16.53], [0.66, 6.45, 17.2], [2.0, 4.19, 17.82], [0.65, 1.96, 18.46], [2.0, 7.82, 19.09], [0.66, 5.57, 19.71], [2.0, 3.33, 20.35], [0.66, 1.11, 21.0], [2.01, 6.94, 21.6], [0.67, 4.69, 22.24], [2.02, 8.74, 2.37], [0.68, 11.0, 3.01], [2.02, 13.25, 3.61], [0.68, 15.48, 4.24], [2.02, 9.66, 4.9], [0.69, 11.92, 5.53], [2.03, 14.16, 6.16], [0.69, 8.32, 6.79], [2.02, 10.57, 7.4], [0.7, 12.82, 8.07], [2.04, 15.07, 8.7], [0.69, 9.22, 9.32], [2.03, 11.47, 9.94], [0.73, 13.68, 10.6], [2.09, 16.01, 11.26], [0.71, 10.04, 11.76], [2.04, 14.01, 12.84], [0.68, 11.85, 13.45], [2.0, 9.54, 14.02], [0.64, 15.37, 14.62], [1.99, 13.16, 15.32], [0.64, 10.91, 15.92], [2.0, 8.68, 16.55], [0.64, 14.5, 17.2], [2.0, 12.26, 17.82], [0.66, 10.04, 18.45], [1.99, 15.88, 19.08], [0.66, 13.63, 19.7], [2.0, 11.4, 20.36], [0.66, 9.18, 21.0], [2.01, 15.0, 21.59], [0.67, 12.75, 22.24], [4.71, 8.74, 2.37], [3.36, 11.0, 3.01], [4.71, 13.25, 3.62], [3.37, 15.48, 4.26], [4.71, 9.66, 4.9], [3.37, 11.93, 5.52], [4.72, 14.15, 6.17], [3.38, 8.32, 6.78], [4.72, 10.57, 7.41], [3.37, 12.82, 8.07], [4.72, 15.07, 8.71], [3.36, 9.25, 9.28], [4.72, 11.48, 9.98], [3.39, 13.69, 10.6], [4.73, 16.0, 11.27], [3.28, 10.03, 11.76], [4.75, 13.98, 12.84], [3.33, 11.88, 13.44], [4.68, 9.51, 14.01], [3.35, 15.41, 14.65], [4.68, 13.19, 15.35], [3.34, 10.91, 15.94], [4.67, 8.65, 16.53], [3.34, 14.52, 17.21], [4.69, 12.26, 17.84], [3.34, 10.04, 18.46], [4.7, 15.88, 19.08], [3.35, 13.63, 19.7], [4.69, 11.39, 20.37], [3.35, 9.18, 21.0], [4.7, 15.0, 21.59], [3.35, 12.75, 22.24], [-0.68, 15.96, 11.38]]}, "run_times": ["search for forms and paths on the learned potential PET-MAD, 22 runs (107 to 153 atoms): 2 to 3,283 s each on 8 vCPUs (AMD EPYC, Intel Xeon).", "search for forms and paths on the learned potential PET-MAD, 2 runs (151 to 153 atoms): 770 to 2,785 s each on 16 vCPUs (AMD EPYC, Intel Xeon).", "force constants on the learned potential PET-MAD, from which DFT's optimiser starts, 22 runs (151 to 153 atoms): 43 to 256 s each on 8 vCPUs (AMD EPYC, Intel Xeon).", "r²SCAN relaxations of forms, paths and saddles in the DFT code, 26 runs (151 to 153 atoms): 11 to 192 s each on one H100.", "r²SCAN single point, with a search for lower electronic states, in the DFT code, 26 runs (107 to 153 atoms): 33 to 74 s each on one H100.", "PBEsol stresses of the perfect crystal, for its lattice, in the DFT code (1 atoms): 6 s on 16 vCPUs (AMD EPYC).", "PBEsol single point, with a search for lower electronic states, in the DFT code, 9 runs (151 to 153 atoms): 24 to 33 s each on one H100.", "RPBE stresses of the perfect crystal, for its lattice, in the DFT code (1 atoms): 5 s on 16 vCPUs (AMD EPYC).", "RPBE single point, with a search for lower electronic states, in the DFT code, 9 runs (151 to 153 atoms): 26 to 33 s each on one H100.", "r²SCAN single point, with a search for lower electronic states, in the DFT code, 2 runs (108 to 152 atoms): 39 to 58 s each on one H200.", "PBEsol single point, with a search for lower electronic states, in the DFT code (152 atoms): 22 s on one H200.", "RPBE single point, with a search for lower electronic states, in the DFT code (152 atoms): 24 s on one H200.", "r²SCAN relaxations of forms, paths and saddles in the DFT code, 5 runs (107 to 108 atoms): 267 to 565 s each on 8 vCPUs (AMD EPYC 9755, Intel Xeon 6975P-C).", "PBEsol single point, with a search for lower electronic states, in the DFT code, 4 runs (107 to 108 atoms): 139 to 427 s each on 8 vCPUs (AMD EPYC, AMD EPYC 9755, Intel Xeon 6975P-C).", "RPBE single point, with a search for lower electronic states, in the DFT code, 4 runs (107 to 108 atoms): 259 to 444 s each on 8 vCPUs (AMD EPYC, AMD EPYC 9755)."]}